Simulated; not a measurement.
{"film": "amorphous In–Ga–Zn oxide (In:Ga:Zn = 4:1:1)", "defect": "one H in an oxygen vacancy", "series": "Single H atoms in oxygen vacancies in amorphous In–Ga–Zn oxide (In:Ga:Zn = 4:1:1), from site to site", "method": "Plane-wave PAW DFT in our DFT code, at the one k-point (¼, ¼, ¼) and at the film's own fixed lattice. r²SCAN found the structures, with the middle of a smooth cutoff at 330 eV in the searches and then at 540 eV. HSE06, DD-PBE0 and HISS are single points at those structures, at 510 eV. DD-PBE0 has 1/ε∞ = 0.257 of exact exchange, by the film's calculated ε∞, and HISS is a double range-separated hybrid. An even number of electrons was relaxed without spin, and then tested for a lower magnetic state in r²SCAN, but in the hybrids only at saddles with a narrow gap. \"HSE06, relaxed\" is no single point, but has each structure converged again in HSE06. At each charge DFT relaxed starting structures about the site, and for a full shell that stayed there a learned potential proposed more. The lowest form at the site was taken, which needn't be the lowest in the cell. Where hops were searched, it then settled, step by step, into any lower minimum that it reaches with its electrons kept, either over less than 0.2 eV or, if that minimum is no hop away, by a way no higher than its lowest hop. Values are for the settled form unless they say otherwise. Only forms with the H on metal were searched, and a hydroxyl beside trapped electrons may lie lower. Further electrons count as the defect's if a metal within 4.2 Å of the H has a good share of them, so their trap may be a new bond beside it. Some starts at −1 moved metals or an O by 1 to 3 Å to make room for one, and how fast such a form arises is unknown. The learned potential followed up only the first round of those starts, and only where that gave a new or lower form. A hop moves an O or H by over 1.5 Å to another site, or changes what an H is bonded to. It keeps any trapped electrons at every minimum and saddle on its way, and in r²SCAN has a barrier back of at least 0.15 eV. Its barrier is r²SCAN's highest saddle over the start, with no zero-point energy or correction for images. Where it has several, those within 0.1 eV of that one were tested too, and some lower ones, as where its prefactor is large. Its rate adds the waiting time over any of them that lengthens the wait by a quarter or more in some method. An untested one may still be the slowest. A rate is along that one way, and counts no time in any minimum but the start. A hop's end may fall further. A single hop may be undone, so these aren't the activation energies of diffusion. Climbing-image nudged elastic bands (NEBs) ran towards the likeliest neighbouring minima. A saddle was sought at each hump, and any that converged was relaxed down both sides, until saddles, or NEBs with no hump, joined the two ends, or a few rounds had run. The lowest hops found are given, with each sort of end in turn. Rates are from harmonic transition-state theory with quantum modes and no thermal expansion, times Skodje and Truhlar's tunnelling factor for a parabolic barrier. A prefactor is one saddle's rate divided by exp(−barrier/kT), so it includes the zero-point energy, which the barrier leaves out. Every method's rate has r²SCAN's prefactor, in which any other mode within 15 cm⁻¹ of zero counts as 15. The modes are the whole cell's, at the lower cutoff. Structures and charges are r²SCAN's. In, Ga and Zn count as bonded to O within 2.65, 2.35 and 2.5 Å, and to H within 2.45, 2.2 and 2.25. A bond to O is broken or made if it passes that by 0.15 Å on both sides. Coordinates are in Å from the O, the vacant site, the H or the middle of two H.", "film's_making": "The film is modelled by 7 cubic, periodic and stoichiometric cells of 174 atoms, with no surface and no hydrogen of their own. A learned potential cooled each from a melt, at 10 K/ps from 1,900 to 700 K, at no pressure. 1 more of this film's cells was dropped for beginning to crystallise. r²SCAN relaxed the cells to zero pressure, though a cube keeps a shear stress of about 1 GPa, and aged them: it put a vacancy (neutral, and +2) or a proton at each O, or a hydride beside each metal atom, relaxed, undid that and relaxed again, and kept any form that was over 0.04 eV lower with no O–O or metal–metal bond. A wider search can still find lower ones. A sputtered or ALD film isn't made so, and its structure may differ.", "known_errors": "At 34 sites r²SCAN's search was repeated with twice the effort and another seed. Of their 50 lowest barriers, 37 stayed within 0.05 eV. The rest moved by a median of 24%, and three several-fold, mostly as the defect began in another form. At the full cutoff and with opposite finite differences, 12 hops' r²SCAN prefactors moved by 0.08 of a decade (root mean square; 20%), but the harmonic approximation itself wasn't tested. Converged again in cells eight times as large, in r²SCAN at the lower cutoff, 61 barriers moved by 0.10 eV (root mean square; 12% of their mean), and most where the defect rearranges the film widely. Nine more had saddles whose filled level lay over r²SCAN's conduction edge or within 0.3 eV of it, and at least four of those ionised. Even with their electrons kept at the defect, the nine fell by 25% on average (17% in HSE06 at those structures), and two by over 75%. At the same structures, 31 r²SCAN barriers differed in VASP by 0.05 eV (root mean square; 6%). Against the RPA at the same structures, 36 barriers of defects with H were on average 12% lower in r²SCAN, and 7 to 8% in HSE06 and DD-PBE0, while HISS's scattered by 12%. For 24 of bare vacancies, the root mean square difference was 5% in HSE06 and DD-PBE0, 10% in r²SCAN and 14% in HISS.", "lab_check": "We found no measured barrier or rate that is known to be this defect's, so these values are unchecked. Models of films' anneals and transistors' drift that were built on like calculations have missed their tests against measurements.", "cell": {"atoms": "In48 Ga12 Zn12 O102", "side_Å": 13.17, "film's_density_g/cm³": 6.37}, "site": "cell 5, site 103 (In3), an O that was chosen at random, apart from its cell's others", "charges": [{"charge": "+1", "start": {"vacant_O_site_in_the_perfect_film": {"its_metals_(and_how_many_O_each_has)": "In at 2.11 Å (5 O), In at 2.11 Å (5 O), In at 2.11 Å (6 O)", "Bader_charge_e": -1.3, "electron's_potential_energy_over_the_mean_at_O_eV": 0.08}, "hydrogen_is": "H on metal", "hydrogen": [{"nearest_O_Å": 2.714, "its_metals": "In at 2.06 Å (5 O), In at 2.12 Å (4 O), In at 2.19 Å (4 O)", "Bader_charge_e": -0.51}]}, "search": "36 relaxations at neighbouring places, 20 NEBs and 25 saddles", "ionising": "It can give electrons to the conduction band, as it becomes a hydroxyl. In r²SCAN the lowest such way found has its top 2.43 eV over the start. That is only an upper bound, and has no rate, since the band lies well over its true edge at this k-point.", "hops": [{"hop": "from H on metal to a hydroxyl", "saddles_on_the_way": 1, "H_moves_Å": [2.8], "film's_change": {"furthest_move": "In by 0.53 Å", "move_over_0.5_Å": "1 In"}, "saddle": {"its_unstable_mode_moves_most": "H", "hydrogen": [{"nearest_O_Å": 1.428, "next_O_Å": 2.94, "between_those_O_Å": 3.81, "nearest_O's_metals": "Zn at 2.04 Å (4 O), In at 2.16 Å (5 O), In at 2.20 Å (5 O)", "its_metals": "In at 2.11 Å (5 O)", "Bader_charge_e": -0.02}], "atoms_within_3.5_Å_of_the_moving_H_xyz": "H 0.00 0.00 0.00; O 1.09 0.92 0.12; In -1.64 -1.23 0.50; In 0.17 2.10 -1.44; In 2.54 -0.70 -0.22; O -2.24 0.34 1.87; In -0.22 -1.97 -2.25; Zn 1.43 2.34 1.55; O 1.88 -1.53 -2.04; O -1.38 2.85 -0.27; O 1.92 -2.44 0.78; O -0.69 -2.29 2.14; O -1.06 -3.17 -0.72", "imaginary_wavenumber_cm⁻¹": 1334}, "end": {"hydrogen_is": "a hydroxyl", "hydrogen": [{"nearest_O_Å": 0.982, "next_O_Å": 2.21, "between_those_O_Å": 2.82, "nearest_O's_metals": "Zn at 2.03 Å (4 O), In at 2.19 Å (5 O), In at 2.37 Å (4 O)", "Bader_charge_e": 0.6}], "trapped_electrons": {"of_the_highest_filled_level": "In with 4 O has 19% (and gains 0.68 e), In with 4 O has 9% (and gains 0.31 e), In with 5 O has 7% (and gains 0.21 e)", "closest_of_those_metals": "In–In at 3.08 Å, against 3.63 in the perfect film"}}, "end_over_the_start_eV": {"r²SCAN": -0.18, "HSE06": -0.3, "DD-PBE0": -0.29, "HISS": -0.2, "HSE06, relaxed": -0.31}, "barrier_eV": {"r²SCAN": 1.24, "HSE06": 1.35, "DD-PBE0": 1.38, "HISS": 1.67, "HSE06, relaxed": 1.34}, "barrier's_range_across_methods": {"eV": 0.43, "percent_of_their_mean": 31}, "zero-point_change_eV": -0.09, "rates": {"100 °C": {"prefactor_THz": 1200.0, "log10_of_the_rate_per_second": {"r²SCAN": -1.7, "HSE06": -3.2, "DD-PBE0": -3.6, "HISS": -7.5, "HSE06, relaxed": -3.1}, "range_in_decades": 5.8, "H's_rate_over_D's": 4.0}, "250 °C": {"prefactor_THz": 330.0, "log10_of_the_rate_per_second": {"r²SCAN": 2.5, "HSE06": 1.5, "DD-PBE0": 1.2, "HISS": -1.6, "HSE06, relaxed": 1.6}, "range_in_decades": 4.1, "H's_rate_over_D's": 2.1}, "400 °C": {"prefactor_THz": 210.0, "log10_of_the_rate_per_second": {"r²SCAN": 5.0, "HSE06": 4.2, "DD-PBE0": 4.0, "HISS": 1.8, "HSE06, relaxed": 4.3}, "range_in_decades": 3.2, "H's_rate_over_D's": 1.7}}}, {"hop": "from H on metal to a hydroxyl", "saddles_on_the_way": 1, "H_moves_Å": [2.01], "film's_change": {"furthest_move": "O by 0.81 Å", "move_over_0.5_Å": "1 O, 1 Zn and 1 In", "bonds_broken": "1 Zn–O", "bonds_made": "1 In–O"}, "saddle": {"its_unstable_mode_moves_most": "H", "hydrogen": [{"nearest_O_Å": 1.364, "next_O_Å": 2.65, "between_those_O_Å": 2.98, "nearest_O's_metals": "In at 2.11 Å (5 O), In at 2.20 Å (5 O), In at 2.25 Å (5 O)", "its_metals": "In at 2.18 Å (5 O), In at 2.21 Å (4 O), In at 2.22 Å (5 O)", "Bader_charge_e": -0.04}], "atoms_within_3.5_Å_of_the_moving_H_xyz": "H 0.00 0.00 0.00; O -0.29 -1.33 0.13; In 0.16 -0.80 -2.01; In 0.22 2.16 -0.43; In -1.76 -0.36 1.30; O 2.24 -0.62 -1.27; O 1.74 2.04 1.04; In 2.82 0.31 0.58; O -1.72 -0.35 -2.49; O 2.24 -1.36 1.73; In 0.51 -2.64 1.71; O -0.60 -1.24 2.92; O -3.30 0.63 0.14; O -1.28 2.44 -2.07", "imaginary_wavenumber_cm⁻¹": 1402}, "end": {"hydrogen_is": "a hydroxyl", "hydrogen": [{"nearest_O_Å": 0.974, "next_O_Å": 2.17, "between_those_O_Å": 2.9, "nearest_O's_metals": "In at 2.20 Å (5 O), In at 2.29 Å (5 O), In at 2.44 Å (5 O)", "Bader_charge_e": 0.56}], "trapped_electrons": {"of_the_highest_filled_level": "In with 4 O has 17% (and gains 0.59 e), In with 5 O has 10% (and gains 0.31 e)", "closest_of_those_metals": "In–In at 3.37 Å, against 3.87 in the perfect film"}}, "end_over_the_start_eV": {"r²SCAN": 0.74, "HSE06": 0.7, "DD-PBE0": 0.72, "HISS": 0.93, "HSE06, relaxed": 0.69}, "barrier_eV": {"r²SCAN": 1.66, "HSE06": 1.67, "DD-PBE0": 1.68, "HISS": 1.84, "HSE06, relaxed": 1.67}, "barrier's_range_across_methods": {"eV": 0.18, "percent_of_their_mean": 11}, "zero-point_change_eV": -0.03, "rates": {"100 °C": {"prefactor_THz": 600.0, "log10_of_the_rate_per_second": {"r²SCAN": -7.6, "HSE06": -7.8, "DD-PBE0": -8.0, "HISS": -10.1, "HSE06, relaxed": -7.8}, "range_in_decades": 2.4, "H's_rate_over_D's": 4.5}, "250 °C": {"prefactor_THz": 190.0, "log10_of_the_rate_per_second": {"r²SCAN": -1.7, "HSE06": -1.8, "DD-PBE0": -1.9, "HISS": -3.4, "HSE06, relaxed": -1.8}, "range_in_decades": 1.7, "H's_rate_over_D's": 2.1}, "400 °C": {"prefactor_THz": 140.0, "log10_of_the_rate_per_second": {"r²SCAN": 1.7, "HSE06": 1.7, "DD-PBE0": 1.5, "HISS": 0.4, "HSE06, relaxed": 1.6}, "range_in_decades": 1.4, "H's_rate_over_D's": 1.7}}}, {"hop": "H moves among the metals", "saddles_on_the_way": 1, "H_moves_Å": [3.49], "film's_change": {"furthest_move": "O by 1.13 Å", "move_over_0.5_Å": "3 O, 1 Zn and 1 In", "bonds_broken": "1 In–O, 1 Ga–O and 2 Zn–O", "bonds_made": "4 In–O and 1 Zn–O"}, "saddle": {"its_unstable_mode_moves_most": "H", "hydrogen": [{"nearest_O_Å": 2.233, "its_metals": "Zn at 1.89 Å (4 O), In at 2.04 Å (4 O)", "Bader_charge_e": -0.41}], "atoms_within_3.5_Å_of_the_moving_H_xyz": "H 0.00 0.00 0.00; Zn 1.58 0.63 0.81; In 0.47 0.29 -1.96; O 2.04 -0.53 -0.75; O -1.30 1.44 -1.28; In -2.51 0.28 -0.11; O -2.00 -1.37 1.11; O -1.83 1.47 1.63; Zn -0.70 2.73 0.52; O 0.85 0.42 2.71; In -1.15 -0.13 2.81; O 1.24 2.69 0.78; In -1.62 -2.94 -0.26", "imaginary_wavenumber_cm⁻¹": 207}, "end": {"hydrogen_is": "H on metal", "hydrogen": [{"nearest_O_Å": 2.532, "its_metals": "Zn at 1.70 Å (3 O), In at 1.94 Å (5 O)", "Bader_charge_e": -0.44}]}, "end_over_the_start_eV": {"r²SCAN": 1.65, "HSE06": 1.69, "DD-PBE0": 1.68, "HISS": 1.68, "HSE06, relaxed": 1.63}, "barrier_eV": {"r²SCAN": 2.12, "HSE06": 2.09, "DD-PBE0": 2.08, "HISS": 2.03, "HSE06, relaxed": 2.08}, "barrier's_range_across_methods": {"eV": 0.09, "percent_of_their_mean": 4}, "zero-point_change_eV": -0.01, "rates": {"100 °C": {"prefactor_THz": 1300.0, "log10_of_the_rate_per_second": {"r²SCAN": -13.6, "HSE06": -13.1, "DD-PBE0": -13.0, "HISS": -12.3, "HSE06, relaxed": -13.0}, "range_in_decades": 1.2, "H's_rate_over_D's": 1.3}, "250 °C": {"prefactor_THz": 1500.0, "log10_of_the_rate_per_second": {"r²SCAN": -5.3, "HSE06": -4.9, "DD-PBE0": -4.9, "HISS": -4.4, "HSE06, relaxed": -4.9}, "range_in_decades": 0.9, "H's_rate_over_D's": 1.2}, "400 °C": {"prefactor_THz": 1600.0, "log10_of_the_rate_per_second": {"r²SCAN": -0.7, "HSE06": -0.4, "DD-PBE0": -0.4, "HISS": 0.0, "HSE06, relaxed": -0.4}, "range_in_decades": 0.7, "H's_rate_over_D's": 1.2}}, "notes": ["Its prefactor is unusually large, as the modes are much softer at the saddle. The harmonic rate may be too high."]}]}], "note_on_the_runs": "A run of rough relaxations has up to four, with the time of all and the steps of the longest.", "run_times": ["rough r²SCAN relaxations of a search, in our DFT code, 9 runs (174 atoms): 274 to 581 s each on 8 vCPUs (AMD EPYC).", "rough r²SCAN bands, with their saddles and descents, in our DFT code, 20 runs (174 atoms): 335 to 2,109 s each on 8 vCPUs (AMD EPYC).", "r²SCAN saddle search and single point, in our DFT code, 4 runs (174 atoms): 310 to 386 s each on 8 vCPUs (AMD EPYC).", "single points in HSE06, DD-PBE0, HISS, with the search for lower states, in our DFT code, 6 runs (174 atoms): 40 to 54 s each on one H200.", "HSE06 saddle search and single point, in our DFT code, 3 runs (174 atoms): 30 to 43 s each on one H200.", "r²SCAN relaxation and single point, in our DFT code, 3 runs (174 atoms): 315 to 351 s each on 8 vCPUs (AMD EPYC).", "HSE06 relaxation and single point, in our DFT code, 3 runs (174 atoms): 23 to 28 s each on one H200.", "the whole cell's rough r²SCAN force constants, by finite differences, in our DFT code, 4 runs (174 atoms): 186 to 235 s each on one H200."]}